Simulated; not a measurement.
{"formula": "NaGd(SeO4)2", "space_group": "P-1", "property": "band gap", "method": {"name": "HSE06, without phonons or spin–orbit coupling", "program": "dft", "known_error": "In our tests on crystals other than halides to which it gave 4 to 6 eV, HSE06 missed 14 measured band gaps by 0.4 eV on average, nearly always too narrow, and 28 edges of absorption by as much, either way."}, "notes": ["The least direct gap is taken within one spin.", "HSE06 with spin–orbit coupling isn't set up here for magnets.", "Coordinates of k are in the reciprocal axes of the conventional cell.", "The remaining notes are on the crystal's structure and ground state.", "r²SCAN can choose the wrong magnetic order, or give one to a crystal that really has none."], "caution": "The crystal's structure or ground state is in some doubt; see the notes after the results.", "values": {"band_gap_eV": 5.74, "gap_type": "indirect", "valence_top_at": "zone-boundary point k = (0.5, −0.5, 0)", "conduction_bottom_at": "Γ", "least_direct_gap_eV": 5.78, "least_direct_gap_at": "Γ", "band_gap_with_spin_orbit_eV": null}, "structure": {"cell": {"a": 6.567, "b": 6.985, "c": 7.245, "alpha": 80.31, "beta": 83.49, "gamma": 89.48}, "sites": [["Na", "2i", 0.072, 0.1901, 0.2262], ["Gd", "2i", 0.3499, 0.6917, 0.3073], ["Se", "2i", 0.133, 0.3123, 0.7174], ["Se", "2i", 0.4301, 0.7834, 0.7907], ["O", "2i", 0.0085, 0.8549, 0.3452], ["O", "2i", 0.0362, 0.5135, 0.2706], ["O", "2i", 0.2469, 0.2382, 0.9043], ["O", "2i", 0.2841, 0.7852, 0.6206], ["O", "2i", 0.2787, 0.7895, 0.9865], ["O", "2i", 0.3288, 0.3851, 0.5537], ["O", "2i", 0.4115, 0.0292, 0.2595], ["O", "2i", 0.4291, 0.4112, 0.1838]], "relaxed_in": "r²SCAN", "starting_structure": "a guess, made by putting other elements into another crystal's structure, and relaxing or resizing it with learned potentials"}, "ground_state": {"method": "r²SCAN", "program": "dft", "energy_above_hull_meV_per_atom": 0, "band_gap_eV": 4.41, "magnetic_order": "ferromagnetic", "kind_of_order_is_decided_in_this_method": false}, "notes_on_the_results": {"notes": ["Both edges belong to the majority spin.", "The remaining notes are on the crystal's structure and ground state.", "The magnetic order is undecided, since the lowest states are too close to rank with confidence."]}, "run_times": {"this_property": ["HSE06 single point (24 atoms, 16 k-points, spin-polarised): 51 s on 16 vCPUs (Intel Xeon)."]}}